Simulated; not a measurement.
{"reaction": "RhCl(PF3) + HBr → RhHBrCl(PF3)", "what": "Oxidative addition in the gas: the metal inserts into the Br–H bond of HBr.", "about": "One reaction of two uncharged molecules in the gas. The first is a precursor for atomic layer or chemical vapour deposition, a fragment of one or the product of its earlier exchanges, and the other a co-reactant, etchant, by-product or radical that it may meet. Such reactions run where doses overlap, and are only analogues of those on a surface. The reaction was listed by rule, so the same pair may react faster in another way, and its molecules may never have been made. Each is taken as a monomer, though some, such as BH3 and many of Al's, dimerise. Formulas show which atoms are joined, and no multiple bonds.", "method": {"program": "PySCF 2.15.1, in Gaussian basis sets with density fitting. Elements beyond Kr have scalar-relativistic core potentials, and lighter ones no relativity.", "search": "The learned potential OrbMol-v2 searched each molecule's shapes, conformers and spins. It sought the path from random guesses with the bonds half made, and by drawing the free molecules together, and followed each saddle down on both sides. Isomers of one complex are taken to interconvert freely.", "structures": "The lowest few forms of each molecule and the lowest path's saddles were relaxed in ωB97X-D3(BJ), in def2-TZVP with def2-SVP on C and H. So were that path's intermediates, and the reactants' complex and the deepest one where the potential binds them by over 34 kJ/mol, in one whole spin. That functional also gave the harmonic vibrations (by finite differences), the dipoles, the Mayer bond orders and the Hirshfeld charges, whose free atoms are spherical, spin-restricted Hartree–Fock ones.", "energies": "Single points on those structures in def2-TZVPD, with no counterpoise correction. ωB97M-V is the main method, and each molecule has the spin that is lowest in it. Open shells are unrestricted, and so is a singlet saddle, pair's complex or molecule with a partly filled d shell, where ωB97X-D3(BJ) finds that lower. Those states were tested for stability only in that functional, from which the others start. The d⁰ molecules of Cr, Ru and Os were tested too, unless a doubt says otherwise, but are taken as open shells only where all four functionals prefer that by 8 kJ/mol or more, since exact exchange favours it. Other singlet molecules are restricted and untested. r²SCAN has no exact exchange, and usually puts barriers too low. Spin–orbit coupling is left out, but for the levels of free O, OH and halogen atoms, which are from separate first-order PBE0 runs in our DFT code.", "CCSD(T)": "On restricted Hartree–Fock orbitals with a frozen core, in def2-TZVPP, plus MP2's change on going to def2-QZVPP. It isn't extrapolated to a complete basis. Transition metals' outer s and p shells, and the d shells of Ga to Br and In to I, are correlated in these valence bases with no counterpoise correction, which overbinds their saddles and complexes (by up to 26 kJ/mol, or 39%, in a few tests in MP2).", "thermal_terms": "Ideal gases at 1 bar, of rigid rotors with unscaled harmonic vibrations, each in one conformer. The entropy of modes under about 100 cm⁻¹ is damped by Grimme's formula. All the methods share these terms.", "rates": "Transition-state theory from the free reactants over each saddle, with Eckart's tunnelling. That is in series with their meeting, as hard spheres 5 Å across, and with the products' parting, by detailed balance with such a meeting (or for a single product, with its falling apart at kT/h). They're forward rates, in the limit of high pressure, with any complex in a steady state. An error of 10 kJ/mol changes one eightfold at 300 °C. The shared entropies' error can be tenfold too, and isn't in the spread."}, "known_errors": ["Against measurements on small molecules, ωB97M-V missed three of our five marks. Its reaction enthalpies are off by 7 kJ/mol on average (8%) in 27 cases with no transition metal, which passed, and by 20 (24%) in 14 with one, which missed. Its 16 rates of abstraction are off threefold on average, which passed. Its 12 other rates are off twentyfold, and their changes between like cases by 106%, which missed. The worst are its only two of transition metals: Ti(NMe2)4 with NH3 is ten million times too slow, for no known reason, and Fe(CO)4 with H2, which changes spin, 20,000 times too fast. Its 20 activation energies are off by 7 kJ/mol (42%), which missed. In that order CCSD(T), which lacks that Ti case, is off by 6%, 16%, elevenfold, eightfold and 21%. Four more cases have no calculated rate. Nearly all the rates are of silanes and germanes, and none is of Mo, W, Ru, Rh or Ir, nor of an exchange between centres, a silylation, an addition to an oxo or a transfer of O.", "In 47 random cases with a rate, most of them small, a separate search from other random starts gave one over ten times higher in 1 (2%), by 300,000 times, and over ten times lower in 2.", "DFT refines only the potential's lowest saddle for a stage, unless that fails. "], "molecules": {"RhCl(PF3)": {"spin": "triplet", "other_spins_over_it_kJ_mol": {"singlet, as one determinant that mixes spins (⟨S²⟩ is 0.83 in ωB97M-V), so the pure spin's gap can be twice this": {"ωB97M-V": 23.7, "PW6B95-D3(BJ)": 21.1, "PBE0-D3(BJ)": 24.2, "r²SCAN-D4": 28.0}}, "charges_e": ["Rh +0.35"], "dipole_D": 4.16, "symmetry_number": 3}, "HBr": {"spin": "singlet", "reacting_bonds": ["Br–H 1.42 Å, order 0.99"], "charges_e": ["Br -0.10"], "dipole_D": 0.95, "symmetry_number": 1}, "RhHBrCl(PF3)": {"spin": "singlet", "reacting_bonds": ["Rh–Br 2.40 Å, order 0.92", "Rh–H 1.50 Å, order 0.91"], "charges_e": ["Rh +0.33"], "dipole_D": 1.76, "symmetry_number": 1}}, "the_parted_bond_in_the_product": "Br–H 2.92 Å, order 0.00", "reaction_enthalpy_at_298_K_kJ_mol": {"ωB97M-V": -128.5, "PW6B95-D3(BJ)": -136.4, "PBE0-D3(BJ)": -142.0, "r²SCAN-D4": -178.4, "CCSD(T)": -159.3, "range": "49.9 kJ/mol, 34% of their mean size", "signs": "agree"}, "of_which_zero_point_kJ_mol": 10.3, "reaction_entropy_at_298_K_J_mol_K": -149.2, "ωB97M-V_reaction_free_energy_at_1_bar_kJ_mol": {"100 °C": -72.6, "200 °C": -57.3, "300 °C": -42.1, "400 °C": -26.9}, "paths": [{"whole_spin": "singlet", "tries": 64, "path": "The lowest found. A lower one may exist.", "stages": [{"no_barrier": "On the potential the free reactants can fall together into the product with no barrier. ωB97X-D3(BJ) single points at 21 places on that approach, from +23 to -152 kJ/mol over those molecules in their lowest spins, show none over 4 kJ/mol, though one between two of them wouldn't show, and that functional and basis tend to bind more than ωB97M-V does."}]}, {"whole_spin": "triplet", "tries": 192, "path": "The lowest found. A lower one may exist.", "stages": [{"saddle_between": "the reactants' complex and the product, by descents in DFT", "imaginary_mode_cm-1": "251i", "enthalpy_over_the_free_reactants_at_298_K_kJ_mol": {"ωB97M-V": 4.5, "PW6B95-D3(BJ)": -6.8, "PBE0-D3(BJ)": -14.6, "r²SCAN-D4": -43.4, "CCSD(T)": -5.5, "range": "47.9 kJ/mol, 320% of their mean size", "signs": "differ"}, "of_which_zero_point_kJ_mol": -1.5, "entropy_at_298_K_J_mol_K": -125.4, "parting": ["Br–H 1.73 Å, order 0.43"], "forming": ["Rh–Br 2.51 Å, order 0.67", "Rh–H 1.67 Å, order 0.47"], "charge_on_the_first_reactants_atoms_e": 0.06, "spin_on_them": 1.79, "structure_Å": "Rh 0.00 0.00 0.00; Cl 0.75 0.44 2.11; F 2.42 1.44 -1.54; P 1.95 0.06 -1.02; F 2.16 -0.79 -2.31; F 3.21 -0.37 -0.24; Br -2.14 0.17 -1.30; H -0.45 0.36 -1.56"}], "lowest_complexes_found": [{"what": "the reactants' complex", "enthalpy_over_the_free_reactants_at_298_K_kJ_mol": {"ωB97M-V": -48.1, "PW6B95-D3(BJ)": -48.8, "PBE0-D3(BJ)": -51.4, "r²SCAN-D4": -57.0, "range": "8.9 kJ/mol, 17% of their mean size", "signs": "agree"}, "entropy_at_298_K_J_mol_K": -119.7, "parting": ["Br–H 1.45 Å, order 0.87"], "forming": ["Rh–Br 2.73 Å, order 0.37", "Rh–H 2.69 Å, order 0.00"], "charge_on_the_first_reactants_atoms_e": -0.1, "spin_on_them": 1.91}]}], "rates": {"whole_spin": "singlet", "no_saddle": "The methods enter only by the reaction's free energy, so their agreement says nothing of the rate's error.", "°C": [100, 200, 300, 400], "log10_rate_constant_cm3_per_molecule_and_s": {"hard spheres": [-9.5, -9.5, -9.5, -9.4]}, "ωB97M-V_log10_chance_per_collision": [0.0, 0.0, 0.0, 0.0], "ωB97M-V_limited_at_300_°C_by": "the reactants' meeting, so this is only a ceiling, and the need to line up can make the real rate far lower"}, "doubts": ["A single product has to lose its energy in collisions, so at a reactor's low pressure the rate can be far lower, or the product may fall apart in another way.", "Some of these results are doubtful; see the notes after them."], "notes_on_the_results": {"doubts": ["CCSD(T) is unsure for the triplet saddle, whose T1 diagnostic is 0.068.", "The rate is the singlet path's, which the reactants in their lowest spins can reach only by a change of spin. That crossing wasn't calculated, and can make it far slower.", "The triplet path, which the reactants enter with no crossing, gives a log10 rate constant of -13.2 at 300 °C in ωB97M-V, which is what would remain if they never crossed on the way in."]}, "run_times": ["search over shapes, conformers and spins, with the learned potential OrbMol-v2, 3 runs (2 to 8 atoms): 14 to 28 s each on 4 vCPUs (AMD EPYC, Intel Xeon).", "ωB97X-D3(BJ) relaxations and vibrations, and single points in four functionals, in PySCF, 2 runs (6 to 8 atoms): 1,642 to 13,757 s each on 16 vCPUs (AMD EPYC).", "ωB97X-D3(BJ) relaxations and vibrations, and single points in four functionals, in PySCF (2 atoms): 10 s on 4 vCPUs (AMD EPYC).", "search for a reaction's path, with the learned potential OrbMol-v2, 3 runs (8 atoms): 145 to 297 s each on 16 vCPUs (AMD EPYC).", "ωB97X-D3(BJ) single points along a path, in PySCF (8 atoms): 1,361 s on 8 vCPUs (AMD EPYC).", "ωB97X-D3(BJ) saddle search and vibrations, and single points in four functionals, in PySCF (8 atoms): 6,332 s on 8 vCPUs (AMD EPYC).", "ωB97X-D3(BJ) relaxation of a complex, its vibrations, and single points in four functionals, in PySCF (8 atoms): 2,415 s on 8 vCPUs (AMD EPYC).", "CCSD(T) in a triple-zeta basis, and MP2 in that and a quadruple-zeta one, in PySCF (8 atoms): 7,582 s on 32 vCPUs (AMD EPYC).", "CCSD(T) in a triple-zeta basis, and MP2 in that and a quadruple-zeta one, in PySCF, 2 runs (6 to 8 atoms): 1,370 to 2,657 s each on 16 vCPUs (AMD EPYC, Intel Xeon).", "CCSD(T) in a triple-zeta basis, and MP2 in that and a quadruple-zeta one, in PySCF (2 atoms): 6 s on 4 vCPUs (AMD EPYC)."]}